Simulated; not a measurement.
{"material": "I-42d CuBSe₂(110) on P-42₁m AgYTe₂(100)", "family": "junctions of semiconductors and insulators", "design": {"substrate": "AgYTe2", "film": "CuBSe2", "fit": 1}, "method": "One abrupt interface between two stoichiometric slabs in vacuum, at 0 K, with the film strained to the substrate. Indices are on the axes of each space group's standard setting. Each crystal was relaxed beforehand in r²SCAN+rVV10 in VASP. The learned potential PET-MAD ranked its faces and endings, and with D3 chose the arrangement, and but for magnetic metals and some other magnets set the film's thinning and inner displacements and each slab's far face, which DFT holds as they are. r²SCAN+rVV10 in our DFT code (PAW, 480 eV, dipole correction) relaxed up to 6 Å on each side of the interface, and the same atoms of each slab alone, for up to three pairs of endings. The values are those of the pair with the highest work of separation less the cost of its two cuts, which is the potential's less what the bare slabs gain in DFT. Band edges are those of the unstrained bulk crystals in HSE06, plus any spin–orbit shift from r²SCAN in VASP, lined up by the atoms' potentials in each slab's middle, and followed to the interface along any field there.", "check_against_measurements": {"summary": "The valence offsets were compared with published measurements on 103 pairs, whatever face was measured, and the conduction offsets on 40, many of them derived from measured gaps. They were 0.91 and 0.93 eV off (root mean square). Half of the valence offsets were within 0.38 eV, but 19 missed by over 1 eV, and the worst by 3.9 eV. Sorted afterwards, those with a face that is said to be made neutral by a partly filled plane, or with a warning of a field, did no better than predicting no change, and those with a gap of over 6 eV were about 1.2 eV off. The work and the dipole are unchecked. About a fifth of the library was added after this comparison: most of its magnets, ordered alloys and semimetals, every crystal of over 24 atoms, and those with Pr, Nd or a noble gas.", "properties": {"valence offset": {"bar": "missed, with a mean error in a change of 0.92 eV, against a bar of 0.35 and 1.76 for predicting no change", "least_change_taken_as_resolved": "0.95 eV"}, "conduction offset": {"bar": "missed, with a mean error in a change of 0.70 eV, against a bar of 0.35 and 1.42 for predicting no change", "least_change_taken_as_resolved": "0.95 eV"}}}, "known_limit": "Our DFT code often warns that a k-mesh, which is shifted off Γ, lacks the crystal's symmetry. For 107 bulk crystals with that warning, the HSE06 gaps were within 0.1 eV of VASP's. Its effect on the slabs is untested.", "warnings": ["Nothing tests how far the two crystals would react in time, or whether this interface could be grown. Other faces, endings or oxygen contents can give very different values."], "substrate": {"formula": "AgYTe2", "space_group": "P-42_1m", "lattice_lengths_A": [7.124, 7.124, 4.634], "face": "(100)", "cells_in_the_ending": 1, "outer_planes_before_relaxing": "Te, AgY at 1.4 Å, Te at 2.9 Å", "on_the_relaxed_bare_face": "each element's outermost atom lies at a depth of 0.0 Å for Te, 1.6 Å for Y and 2.1 Å for Ag", "hse06_gap_eV": 1.44, "r2scan_rvv10_gap_without_spin_orbit_coupling_eV": 1.08, "spin_orbit_coupling_included": true, "bare_ionisation_energy_eV": 5.85, "bare_electron_affinity_eV": 4.41}, "film": {"formula": "CuBSe2", "space_group": "I-42d", "lattice_lengths_A": [5.273, 5.273, 9.643], "face": "(110)", "cells_in_the_ending": 1, "outer_planes_before_relaxing": "CuBSe, Se at 0.3 Å, CuBSe at 2.0 Å, Se at 2.2 Å", "on_the_relaxed_bare_face": "each element's outermost atom lies at a depth of 0.0 Å for Se, 1.1 Å for Cu and 1.2 Å for B", "note": "The lattice lengths are the unstrained crystal's, and the bare levels the strained film's.", "hse06_gap_eV": 2.34, "r2scan_rvv10_gap_without_spin_orbit_coupling_eV": 1.66, "spin_orbit_coupling_included": true, "bare_ionisation_energy_eV": 5.27, "bare_electron_affinity_eV": 2.92}, "fit": "2 cells of CuBSe₂(110) on 2 of AgYTe₂(100), with [1-10] along [010], in 66.0 Å² and 136 atoms; the film is strained by −3.9% and −4.5% in the plane and +3.1% along its normal", "values": {"valence_offset_eV": 0.13, "conduction_offset_eV": 1.03, "work_of_separation_J_per_m2": 0.29, "shortest_distance_across_A": 2.3, "interface_dipole_eV": -0.46, "alignment": "between types I and II, as the two valence edges are nearly level"}, "standard_errors": {}, "definitions": {"valence_offset_eV": "The film's valence edge less the substrate's.", "conduction_offset_eV": "The film's conduction edge less the substrate's.", "work_of_separation_J_per_m2": "The energy to part the interface into two relaxed slabs, with the film still strained.", "shortest_distance_across_A": "The shortest distance between an atom of the substrate and one of the film.", "interface_dipole_eV": "How far joining raises the film's levels against the substrate's, from where a common vacuum level puts them."}, "search": ["the learned potential PET-MAD, with D3's dispersion, relaxed 32 placings, and has a work of separation of 0.32 J/m² for this one", "AgYTe₂ ends, before relaxing and in one cell of its face, in Te, AgY at 1.4 Å, Te at 2.9 Å", "CuBSe₂ ends, before relaxing and in one cell of its face, in CuBSe, Se at 0.3 Å, CuBSe at 2.0 Å, Se at 2.2 Å"], "other_endings": [], "bonding": "shortest distance across 2.30 Å (B–Te, the film's atom first); contacts within 1.17 times their covalent radii and 0.7 Å of both atoms' shortest: B–Te 1.5 per nm² at 2.30 Å, Cu–Te 1.5 per nm² at 2.56 Å, Se–Y 3.0 per nm² at 2.89–3.22 Å, Se–Ag 1.5 per nm² at 3.09 Å", "structure": {"cell_A": [[0.0, 7.124, 0.0], [-9.267, 0.0, 0.0], [0.0, 0.0, 57.6]], "symbols": "Te Ag Y Te Te Ag Y Te Te Ag Y Te Te Ag Y Te Te Ag Y Te Te Ag Y Te Te Ag Y Te Te Ag Y Te Te Ag Y Te Te Ag Y Te Te Ag Y Te Te Ag Y Te Te Ag Y Te Te Ag Y Te Se Cu B Se Se Cu B Se Se Cu B Se Se Cu B Se Se Cu B Se Se Cu B Se Se Cu B Se Se Cu B Se Se Cu B Se Se Cu B Se Se Cu B Se Se Cu B Se Se Cu B Se Se Cu B Se Se Cu B Se Se Cu B Se Se Cu B Se Se Cu B Se Se Cu B Se Se Cu B Se", "substrate_atoms": 56, "positions_from_the_learned_potential_A": [[-1.11, 2.34, 6.68], [-5.47, 0.66, 8.8], [-3.44, 3.38, 8.27], [-1.12, 5.1, 9.61], [-3.34, 1.52, 10.57], [-4.68, 3.66, 11.93], [-0.97, 7.07, 11.93], [-3.31, 5.68, 13.36], [-1.32, 2.12, 14.04], [-4.63, 0.0, 15.48], [-3.7, 3.56, 15.48], [-1.32, 5.0, 16.92], [-3.31, 1.44, 17.6], [-4.63, 3.56, 19.04], [-0.94, 0.0, 19.04], [-3.31, 5.68, 20.48], [-1.32, 2.12, 21.16], [-4.63, 0.0, 22.6], [-3.7, 3.56, 22.6], [-1.32, 5.0, 24.04], [-3.31, 1.44, 24.72], [-4.72, 3.46, 26.13], [-0.93, 0.01, 26.16], [-3.28, 5.54, 27.39], [-1.28, 2.16, 28.38], [-4.55, 7.09, 29.25], [-3.72, 3.74, 29.8], [-1.38, 5.26, 30.76], [-5.75, 2.34, 6.68], [-0.83, 0.66, 8.8], [-8.07, 3.38, 8.27], [-5.76, 5.1, 9.61], [-7.97, 1.52, 10.57], [-0.04, 3.66, 11.93], [-5.61, 7.07, 11.93], [-7.94, 5.68, 13.36], [-5.96, 2.12, 14.04], [0.0, 0.0, 15.48], [-8.33, 3.56, 15.48], [-5.96, 5.0, 16.92], [-7.94, 1.44, 17.6], [0.0, 3.56, 19.04], [-5.57, 0.0, 19.04], [-7.94, 5.68, 20.48], [-5.96, 2.12, 21.16], [0.0, 0.0, 22.6], [-8.33, 3.56, 22.6], [-5.96, 5.0, 24.04], [-7.94, 1.44, 24.72], [-0.05, 3.49, 26.13], [-5.6, 0.02, 26.13], [-7.86, 5.53, 27.49], [-5.95, 2.15, 28.39], [-9.24, 7.09, 29.31], [-8.28, 3.71, 29.93], [-6.03, 5.57, 30.95], [-1.7, 5.59, 50.92], [-2.39, 3.7, 49.82], [-2.23, 7.01, 49.74], [-5.93, 5.21, 50.09], [-3.8, 0.07, 48.47], [-0.67, 5.56, 48.77], [-4.95, 5.5, 48.31], [-3.87, 3.79, 48.06], [-6.13, 5.6, 46.58], [-2.75, 0.1, 46.35], [-2.7, 3.65, 46.37], [-1.48, 5.28, 46.26], [-3.83, 3.51, 44.66], [-5.08, 5.45, 44.48], [-0.39, 5.44, 44.47], [-3.84, 0.25, 44.28], [-1.52, 5.6, 42.74], [-2.76, 3.66, 42.55], [-2.71, 0.1, 42.55], [-6.15, 5.3, 42.36], [-3.83, 7.08, 40.82], [-0.45, 5.45, 40.63], [-5.03, 5.44, 40.63], [-3.84, 3.82, 40.43], [-6.15, 5.6, 38.9], [-2.76, 0.1, 38.71], [-2.71, 3.66, 38.71], [-1.52, 5.3, 38.51], [-3.83, 3.51, 36.95], [-5.08, 5.45, 36.78], [-0.39, 5.46, 36.8], [-3.81, 0.25, 36.58], [-1.5, 5.56, 35.06], [-2.8, 3.64, 34.79], [-2.68, 0.06, 34.84], [-6.16, 5.46, 34.66], [-3.67, 7.0, 33.03], [-4.91, 1.76, 33.34], [-4.95, 5.36, 32.97], [-3.87, 3.67, 32.67], [-6.34, 2.03, 50.92], [-7.02, 0.14, 49.82], [-6.87, 3.45, 49.74], [-1.29, 1.65, 50.09], [-8.43, 3.63, 48.47], [-5.3, 2.0, 48.77], [-0.31, 1.94, 48.31], [-8.5, 0.23, 48.06], [-1.49, 2.04, 46.58], [-7.38, 3.66, 46.35], [-7.33, 0.09, 46.37], [-6.12, 1.72, 46.26], [-8.47, 7.08, 44.66], [-0.45, 1.88, 44.48], [-5.03, 1.88, 44.47], [-8.47, 3.82, 44.28], [-6.15, 2.03, 42.74], [-7.4, 0.1, 42.55], [-7.34, 3.66, 42.55], [-1.52, 1.73, 42.36], [-8.47, 3.51, 40.82], [-5.08, 1.88, 40.63], [-0.39, 1.88, 40.63], [-8.47, 0.25, 40.43], [-1.52, 2.03, 38.9], [-7.4, 3.66, 38.71], [-7.34, 0.1, 38.71], [-6.15, 1.73, 38.51], [-8.43, 7.07, 36.94], [-0.4, 1.89, 36.86], [-5.02, 1.86, 36.82], [-8.46, 3.84, 36.6], [-6.23, 2.05, 35.17], [-7.61, 0.24, 34.46], [-7.26, 3.79, 34.9], [-1.48, 1.73, 34.75], [-8.32, 3.5, 33.16], [-0.28, 5.54, 33.06], [-9.21, 1.72, 33.5], [-8.54, 0.41, 32.28]], "relaxed_positions_A": [[-1.11, 2.34, 6.68], [-5.47, 0.66, 8.8], [-3.44, 3.38, 8.27], [-1.12, 5.1, 9.61], [-3.34, 1.52, 10.57], [-4.68, 3.66, 11.93], [-0.97, 7.07, 11.93], [-3.31, 5.68, 13.36], [-1.32, 2.12, 14.04], [-4.63, 0.0, 15.48], [-3.7, 3.56, 15.48], [-1.32, 5.0, 16.92], [-3.31, 1.44, 17.6], [-4.63, 3.56, 19.04], [-0.94, 0.0, 19.04], [-3.31, 5.68, 20.48], [-1.32, 2.12, 21.16], [-4.63, 0.0, 22.6], [-3.7, 3.56, 22.6], [-1.32, 5.0, 24.04], [-3.31, 1.44, 24.72], [-4.76, 3.42, 26.15], [-0.93, -0.0, 26.18], [-3.3, 5.52, 27.39], [-1.32, 2.13, 28.41], [-4.5, 7.1, 29.29], [-3.77, 3.74, 29.84], [-1.42, 5.26, 30.76], [-5.75, 2.34, 6.68], [-0.83, 0.66, 8.8], [-8.07, 3.38, 8.27], [-5.76, 5.1, 9.61], [-7.97, 1.52, 10.57], [-0.04, 3.66, 11.93], [-5.61, 7.07, 11.93], [-7.94, 5.68, 13.36], [-5.96, 2.12, 14.04], [0.0, 0.0, 15.48], [-8.33, 3.56, 15.48], [-5.96, 5.0, 16.92], [-7.94, 1.44, 17.6], [0.0, 3.56, 19.04], [-5.57, 0.0, 19.04], [-7.94, 5.68, 20.48], [-5.96, 2.12, 21.16], [0.0, 0.0, 22.6], [-8.33, 3.56, 22.6], [-5.96, 5.0, 24.04], [-7.94, 1.44, 24.72], [-0.08, 3.47, 26.16], [-5.59, 0.01, 26.16], [-7.86, 5.49, 27.49], [-5.99, 2.12, 28.42], [-9.25, 7.06, 29.3], [-8.33, 3.7, 29.97], [-6.04, 5.58, 30.96], [-1.69, 5.61, 50.94], [-2.38, 3.72, 49.84], [-2.22, 7.04, 49.76], [-5.92, 5.23, 50.11], [-3.79, 0.09, 48.49], [-0.66, 5.58, 48.79], [-4.94, 5.53, 48.33], [-3.86, 3.81, 48.08], [-6.12, 5.62, 46.6], [-2.74, 0.12, 46.37], [-2.69, 3.67, 46.39], [-1.47, 5.3, 46.28], [-3.82, 3.54, 44.68], [-5.07, 5.47, 44.5], [-0.38, 5.47, 44.5], [-3.83, 0.28, 44.3], [-1.51, 5.62, 42.77], [-2.75, 3.69, 42.57], [-2.7, 0.13, 42.57], [-6.14, 5.32, 42.38], [-3.82, 7.1, 40.84], [-0.44, 5.47, 40.65], [-5.02, 5.47, 40.65], [-3.83, 3.84, 40.46], [-6.14, 5.62, 38.92], [-2.75, 0.12, 38.73], [-2.7, 3.69, 38.73], [-1.51, 5.32, 38.54], [-3.83, 3.53, 36.97], [-5.07, 5.47, 36.79], [-0.38, 5.48, 36.81], [-3.8, 0.26, 36.6], [-1.48, 5.58, 35.06], [-2.78, 3.66, 34.82], [-2.68, 0.09, 34.85], [-6.17, 5.5, 34.67], [-3.68, 7.02, 33.04], [-4.9, 1.8, 33.32], [-4.97, 5.38, 32.98], [-3.86, 3.72, 32.73], [-6.33, 2.05, 50.94], [-7.01, 0.16, 49.84], [-6.86, 3.47, 49.76], [-1.28, 1.67, 50.11], [-8.42, 3.65, 48.49], [-5.29, 2.02, 48.79], [-0.3, 1.96, 48.33], [-8.49, 0.25, 48.08], [-1.48, 2.06, 46.6], [-7.37, 3.68, 46.37], [-7.32, 0.11, 46.39], [-6.11, 1.74, 46.28], [-8.46, 7.1, 44.68], [-0.44, 1.91, 44.5], [-5.02, 1.91, 44.5], [-8.46, 3.84, 44.3], [-6.14, 2.06, 42.77], [-7.39, 0.12, 42.57], [-7.33, 3.69, 42.57], [-1.51, 1.76, 42.38], [-8.46, 3.54, 40.84], [-5.07, 1.91, 40.65], [-0.38, 1.91, 40.65], [-8.46, 0.28, 40.46], [-1.51, 2.06, 38.92], [-7.39, 3.69, 38.73], [-7.33, 0.13, 38.73], [-6.14, 1.76, 38.54], [-8.41, 7.09, 36.96], [-0.39, 1.91, 36.88], [-5.02, 1.88, 36.82], [-8.45, 3.86, 36.62], [-6.22, 2.07, 35.17], [-7.63, 0.27, 34.45], [-7.26, 3.82, 34.92], [-1.46, 1.74, 34.77], [-8.31, 3.49, 33.18], [-0.28, 5.5, 33.04], [-9.17, 1.7, 33.53], [-8.55, 0.4, 32.28]], "largest_force_eV_per_A": 0.014}, "notes_on_the_results": {"warnings": ["In the slab of CuBSe₂, the elements' potentials have shifted from the bulk's by amounts that differ by 0.34 eV, and their mean places its edges."]}, "run_times": ["structure search with the learned potential PET-MAD and D3 (136 atoms): 311 s on 16 vCPUs (AMD EPYC).", "r²SCAN+rVV10 potentials and edges of a bulk crystal in our DFT code, 2 runs (8 atoms): 6 to 9 s each on 16 vCPUs (AMD EPYC).", "HSE06 band edges of a bulk crystal in our DFT code, 2 runs (8 atoms): 15 to 19 s each on 16 vCPUs (AMD EPYC).", "r²SCAN+rVV10 relaxation of a slab in our DFT code, 3 runs (56 to 136 atoms): 54 to 252 s each on 16 vCPUs (AMD EPYC, Intel Xeon).", "r²SCAN+rVV10 single point of a slab in our DFT code, 3 runs (56 to 136 atoms): 31 to 177 s each on 16 vCPUs (AMD EPYC)."]}